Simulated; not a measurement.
{"formula": "Sr2Ni5Ge4", "space_group": "C2/m", "property": "orbital make-up of the electronic states", "method": {"name": "r²SCAN, with Löwdin's projections of the states", "program": "our DFT code", "known_error": "In our tests on 61 crystals, our DFT code and VASP agreed within 0.05 eV on a centre and 1 point on a share nine times in ten, but another choice of orbitals often changes a share by 10 to 60% of itself, and typically moves a centre by 0.1 eV, or by 0.3 for an early metal's d and 0.7 for a metal's p."}, "notes": ["Our DFT code projects the states on free atoms' orbitals, made orthogonal by Löwdin's method, and our own script averages over energy, so counts and shares are approximate.", "A shell's centre is the mean energy of the middle 80% of its filled states, over all its element's atoms, and its marks are the means around their 10% and 90% points. Its count includes its share of the bonds, so a formally empty shell has one too.", "Energies are from the Fermi level, and states are counted down to −12 eV, or −17 for Ge 4s and Ge 4p. A shell may have gaps between its marks, so its centre is a mean and needn't be a level. Weight in a distant band can pull a mark far out, and the centre too.", "Densities of states are of both spins, and are converged to about 5%, except beside narrow peaks and in dips. Those at the Fermi level are averaged over about 0.1 eV, so beside a steep edge they take in its tail.", "The rest of the states lies in shells that aren't named, such as most elements' outer s, or in no orbital, as between the atoms. Most metals' empty p shells aren't projected on, so their neighbours' counts and shares take in part of that weight.", "The empty d shell of Sr is projected on for the shares, and not for the counts.", "The d shell of Sr is wide enough to take in part of the neighbours' states, so its weight at the Fermi level can be too high."], "values": {"filled_shells": {"Ni 3d": {"electrons_per_atom": 8.9, "centre_eV": -2.11, "lower_mark_eV": -3.7, "upper_mark_eV": -0.9}, "Ge 4s": {"electrons_per_atom": 1.6, "centre_eV": -8.98, "lower_mark_eV": -10.8, "upper_mark_eV": -4.7}, "Ge 4p": {"electrons_per_atom": 3.3, "centre_eV": -3.19, "lower_mark_eV": -5.5, "upper_mark_eV": -0.8}}, "states_at_the_fermi_level_per_eV_per_atom": 0.5, "mean_states_per_eV_per_atom_in_ranges_from_the_fermi_level": {"−1.5 to 0 eV": 0.98, "−0.3 to 0 eV": 0.57, "0 to 0.3 eV": 0.55, "0 to 1.5 eV": 0.43}, "shares_at_the_fermi_level_percent": {"Ni 3d": 52, "Ge 4p": 28, "Sr 4d": 12, "Ge 4s": 3, "the rest": 6}, "states_at_the_fermi_level_per_eV_per_atom_of_its_element": {"Sr 4d": 0.32, "Ni 3d": 0.57, "Ge 4s": 0.037, "Ge 4p": 0.38}}, "structure": {"cell": {"a": 12.177, "b": 3.97, "c": 9.091, "beta": 118.16}, "sites": [["Sr", "4i", 0.3121, 0, 0.3501], ["Ni", "2a", 0, 0, 0], ["Ni", "4i", 0.1598, 0, 0.9129], ["Ni", "4i", 0.47, 0, 0.7933], ["Ge", "4i", 0.0343, 0, 0.3334], ["Ge", "4i", 0.3576, 0, 0.9445]], "relaxed_in": "r²SCAN", "starting_structure": "a guess, made by putting other elements into another crystal's structure, and relaxing or resizing it with learned potentials"}, "ground_state": {"method": "r²SCAN", "program": "our DFT code", "energy_above_hull_meV_per_atom": 6, "magnetic_order": "none"}, "notes_on_the_results": {"notes": ["Within 1.5 eV of the Fermi level the density of states, per eV and atom and averaged over about 0.1 eV, is highest (2.14) at the lower end of that range. Within 1.5 eV of the Fermi level it is lowest (0.37) at +1.20 eV."]}, "run_times": {"this_property": ["Our DFT code, r²SCAN single point with density of states, 2 runs (11 atoms, 10×10×10 k-mesh, 18×18×18 k-mesh for the density of states): 2.7 to 3.0 min each on 16 vCPUs (AMD EPYC).", "Of these, the runs added for the analysis of the shells (methods run: r²SCAN) used 43 vCPU-minutes.", "Of these, the runs added for the analysis of the Fermi level (methods run: r²SCAN) used 48 vCPU-minutes.", "A calculation may also rest on runs that weren't added for it."]}}